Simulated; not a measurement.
{"formula": "Ba7Ti(BO3)6", "space_group": "R-3", "property": "lattice thermal conductivity", "of": {"temperature_K": 300}, "method": {"name": "the phonons' Boltzmann equation with three-phonon, four-phonon and isotope scattering, and wave-like tunnelling between branches, on forces from r²SCAN", "program": "The DFT code, phono3py 4.13 and FourPhonon 1.3, with our own scripts for the force constants", "known_error": "In our test of r²SCAN near 300 K on 44 crystals that are bonded in three dimensions, it lay typically 13% above single crystals' measured values and 50% above polycrystals', and one in ten was off by a factor of 2."}, "notes": ["The crystal is taken as perfectly ordered, and any mixing of its elements on one kind of site, as in a solid solution, would usually lower the conductivity, and greatly if their masses differ widely.", "The conductivity is a mean over directions, for the perfect lattice as it is at 0 K, whether or not that survives to this temperature.", "The force constants were fitted to the forces in 48 randomly displaced supercells, with Born charges found by perturbation theory with r²SCAN.", "The strongest bonds set the cubic forces' share, which says little of a loosely held atom.", "The carriers' medians are weighted by the heat that each mode carries, and that of the free path needn't be the product of the other two. These medians follow whichever modes still carry the heat, so more scattering can raise them.", "Branches are counted from the lowest at each wavevector.", "The phonons' mesh has 135 wavevectors, and a listed mode's share of the heat is that of all its equivalent wavevectors together. The modes nearest Γ also stand for the longer waves that the mesh misses, so their shares, and those of the lowest frequencies, depend on the mesh.", "Tunnelling between branches is in the conductivity, and is left out of the shares of the heat and of the medians.", "An element's sites are numbered in the order in which the structure lists them.", "Wavevectors q are in the reciprocal axes of the conventional cell.", "The remaining notes are on the crystal's structure and ground state.", "In a wide-gap oxide of Ti, V, Nb, Ta, Mo or W, the gap in r²SCAN is typically 0 to 15% below the measured edge of absorption, by our tests."], "values": {"conductivity_W_per_m_K": 1.1, "conductivity_by_axis_W_per_m_K": {"a": 1.1, "b": 1.1, "c": 1.2}, "isotopically_pure_conductivity_W_per_m_K": 1.1, "conductivity_in_100_nm_grains_W_per_m_K": 0.97, "conductivity_by_axis_within_one_100_nm_grain_W_per_m_K": {"a": 0.95, "b": 0.95, "c": 1.0}, "frequency_below_which_heat_is_carried_in_100_nm_grains_cm-1": {"50%": 41, "90%": 217}, "percent_of_heat_by_the_lowest_three_branches_in_100_nm_grains": 66, "lattice_thermal_diffusivity_mm2_per_s": 0.57, "isochoric_heat_capacity_MJ_per_m3_K": 1.96, "heat_carriers": {"median_free_path_nm": 19, "median_speed_km_per_s": 2.1, "median_lifetime_ps": 6.7, "percent_of_heat_capacity_that_carries_half_the_heat": 0.46}, "frequency_below_which_heat_is_carried_cm-1": {"50%": 38, "90%": 166}, "percent_of_heat_by_frequency_cm-1": {"0 to 50": 71, "50 to 100": 13, "100 to 150": 4, "150 to 200": 2, "200 to 250": 1, "250 to 300": 3, "over 300": 5}, "percent_of_heat_by_branch": {"1": 25, "2": 30, "3": 17, "4": 2, "5": 1, "6": 1, "7 to 96": 24}, "modes_that_carry_the_most_heat": [{"branch": 2, "at": "q = (1/3, 0, 0)", "equivalent_wavevectors": 6, "frequency_cm-1": 24, "speed_km_per_s": 2.4, "lifetime_ps": 15, "percent_of_heat": 8.3}, {"branch": 3, "at": "q = (0, 0, 1/5)", "equivalent_wavevectors": 2, "frequency_cm-1": 36, "speed_km_per_s": 4.7, "lifetime_ps": 15, "percent_of_heat": 7.4}, {"branch": 3, "at": "q = (1/3, 0, 0)", "equivalent_wavevectors": 6, "frequency_cm-1": 42, "speed_km_per_s": 3.4, "lifetime_ps": 6.5, "percent_of_heat": 7.2}, {"branch": 2, "at": "q = (0, 1/3, 1/5)", "equivalent_wavevectors": 6, "frequency_cm-1": 29, "speed_km_per_s": 2.2, "lifetime_ps": 18, "percent_of_heat": 6.8}, {"branch": 1, "at": "q = (1/3, 0, 0)", "equivalent_wavevectors": 6, "frequency_cm-1": 23, "speed_km_per_s": 2.2, "lifetime_ps": 13, "percent_of_heat": 6.4}, {"branch": 1, "at": "q = (0, 1/3, 1/5)", "equivalent_wavevectors": 6, "frequency_cm-1": 29, "speed_km_per_s": 2.1, "lifetime_ps": 14, "percent_of_heat": 4.8}, {"branch": 1, "at": "q = (1/3, 0, 1/5)", "equivalent_wavevectors": 6, "frequency_cm-1": 28, "speed_km_per_s": 2.1, "lifetime_ps": 13, "percent_of_heat": 4.6}, {"branch": 2, "at": "q = (1/3, 0, 1/5)", "equivalent_wavevectors": 6, "frequency_cm-1": 30, "speed_km_per_s": 2.1, "lifetime_ps": 8.6, "percent_of_heat": 3.1}], "heat_capacity_weighted_anharmonic_linewidth_percent_of_frequency": 3.5, "cubic_forces_at_classical_thermal_displacements_percent_of_harmonic": 14, "four_phonon_percent_of_heat_carrying_phonons_scattering": 10, "tunnelling_percent_of_conductivity": 30}, "structure": {"cell": {"a": 13.055, "c": 9.579}, "sites": [["Ba", "3a", 0, 0, 0], ["Ba", "18f", 0.0403, 0.4707, 0.3031], ["Ti", "3b", 0, 0, 0.5], ["B", "18f", 0.0595, 0.1908, 0.2521], ["O", "18f", 0.0079, 0.2544, 0.2098], ["O", "18f", 0.0362, 0.1411, 0.388], ["O", "18f", 0.0386, 0.8633, 0.1707]], "relaxed_in": "r²SCAN", "starting_structure": "a guess, made by putting other elements into another crystal's structure, and relaxing or resizing it with learned potentials"}, "ground_state": {"method": "r²SCAN", "program": "dft", "energy_above_hull_meV_per_atom": 0, "magnetic_order": "none"}, "notes_on_the_results": {"notes": ["The conductivity would be 8% higher without four-phonon scattering, and unchanged in the relaxation-time approximation.", "Our own correction for the longest sound waves, which phono3py's mesh samples poorly, gives 14% of the conductivity.", "The grains' walls are taken to scatter every phonon. The conductivity in grains includes 0.34 W/(m K) of tunnelling, which was calculated again with the walls' scattering added to the modes' widths. The values by axis within one grain include tunnelling.", "Tunnelling isn't calculated again for the mean values without four-phonon scattering and with one isotope of each element, but is held at 0.33 W/(m K).", "By the fitted force constants, the lowest optical mode at Γ is 59 cm⁻¹, moving the atoms mostly perpendicular to c, with 86% of its kinetic energy on Ba (86% on Ba2) and 12% on O; and the lowest mode of the waves that double the cell, at q = (1/2, 0, 1/2), is 43 cm⁻¹, with 81% of its kinetic energy on Ba (81% on Ba2) and 12% on O. A mode can be low because its atoms are heavy, so these shares needn't show which atom is held most loosely.", "A separate calculation of its harmonic spectrum, by frozen waves, found no imaginary mode at its own wavevectors."]}, "run_times": {"this_property": ["Drawing of randomly displaced supercells: 3 s on 4 vCPUs (AMD EPYC).", "r²SCAN single point, 52 runs: from 9 s (96 atoms, 2 k-points) to 56 s (160 atoms, 2×2×2 k-mesh) on 16 vCPUs (AMD EPYC), summing to 16 min.", "r²SCAN DFPT permittivity and Born charges with their ground state (32 atoms, 3×3×3 k-mesh, further k-points of its own for the field's response): 20 s on 16 vCPUs (AMD EPYC).", "phono3py and FourPhonon, phonon Boltzmann transport with three-phonon scattering and randomly sampled four-phonon processes, after a fit of force constants to given forces (32 atoms, 135 three-phonon q-points): 6.2 min on 16 vCPUs (AMD EPYC).", "Together these used 6.0 vCPU-hours."]}}